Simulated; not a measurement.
{"film": "amorphous Sn–Zn oxide (Sn:Zn = 1:1)", "defect": "one H in an oxygen vacancy", "series": "Single H atoms in oxygen vacancies in amorphous Sn–Zn oxide (Sn:Zn = 1:1), from site to site", "method": "Plane-wave PAW DFT in our DFT code, at the one k-point (¼, ¼, ¼) and at the film's own fixed lattice. r²SCAN found the structures, with the middle of a smooth cutoff at 330 eV in the searches and then at 540 eV. HSE06, DD-PBE0 and HISS are single points at those structures, at 510 eV. DD-PBE0 has 1/ε∞ = 0.263 of exact exchange, by the film's calculated ε∞, and HISS is a double range-separated hybrid. An even number of electrons was relaxed without spin, and then tested for a lower magnetic state in r²SCAN, but in the hybrids only at saddles with a narrow gap. \"HSE06, relaxed\" is no single point, but has each structure converged again in HSE06. At each charge DFT relaxed starting structures about the site, and for a full shell that stayed there a learned potential proposed more. The lowest form at the site was taken, which needn't be the lowest in the cell. Where hops were searched, it then settled, step by step, into any lower minimum that it reaches with its electrons kept, either over less than 0.2 eV or, if that minimum is no hop away, by a way no higher than its lowest hop. Values are for the settled form unless they say otherwise. Only forms with the H on metal were searched, and a hydroxyl beside trapped electrons may lie lower, as one did by 1.1 eV in r²SCAN in a cell of amorphous SnO₂. Further electrons count as the defect's if a metal within 4.2 Å of the H has a good share of them, so their trap may be a new bond beside it. Some starts at −1 moved metals, an O or the H by 1 to 3 Å to make room for one, and how fast such a form arises is unknown. The learned potential followed up only the first round of those starts, and only where that gave a new or lower form. A hop moves an O or H by over 1.5 Å to another site, or changes what an H is bonded to. It keeps any trapped electrons at every minimum and saddle on its way, and in r²SCAN has a barrier back of at least 0.15 eV. Its barrier is r²SCAN's highest saddle over the start, with no zero-point energy or correction for images. Where it has several, those within 0.1 eV of that one were tested too, and some lower ones, as where its prefactor is large. Its rate adds the waiting time over any of them that lengthens the wait by a quarter or more in some method. An untested one may still be the slowest. A rate is along that one way, and counts no time in any minimum but the start. A hop's end may fall further. A single hop may be undone, so these aren't the activation energies of diffusion. Climbing-image nudged elastic bands (NEBs) ran towards the likeliest neighbouring minima. A saddle was sought at each hump, and any that converged was relaxed down both sides, until saddles, or NEBs with no hump, joined the two ends, or a few rounds had run. The lowest hops found are given, with each sort of end in turn. Rates are from harmonic transition-state theory with quantum modes and no thermal expansion, times Skodje and Truhlar's tunnelling factor for a parabolic barrier. A prefactor is one saddle's rate divided by exp(−barrier/kT), so it includes the zero-point energy, which the barrier leaves out. Every method's rate has r²SCAN's prefactor, in which any other mode within 15 cm⁻¹ of zero counts as 15. The modes are the whole cell's, at the lower cutoff. Structures and charges are r²SCAN's. A metal counts as bonded to O and to H within 2.6 and 2.35 Å for Sn and 2.5 and 2.25 Å for Zn. A bond to O is broken or made if it passes that by 0.15 Å on both sides. Coordinates are in Å from the O, the vacant site, the H or the middle of two H.", "film's_making": "The film is modelled by 6 cubic and periodic cells of 155 atoms, with no surface and no hydrogen of their own. They're fully oxidised (Sn at +4, Zn at +2), so no cation dopes them, and they have no carriers. A learned potential cooled each from a melt, at 30 K/ps from 1,900 to 700 K, at no pressure. Its cations began mixed at random, and cells so small can't show whether they would separate. r²SCAN relaxed the cells to zero pressure, though a cube keeps a shear stress, mostly of 1 to 2 GPa, and aged them: it put a vacancy (neutral, and +2) or a proton at each O, or a hydride beside each metal atom, relaxed, undid that and relaxed again, and kept forms that were over 0.04 eV lower with no O–O or metal–metal bond. A wider search can still find lower ones. A sputtered or ALD film isn't made so, and its structure may differ.", "known_errors": "A random sample of defects was repeated, across some tens of amorphous oxides of In or Sn with various other cations. At the same structures, 55 r²SCAN barriers differed in VASP by 0.04 eV (root mean square; 5% of their mean). Against the RPA at the same structures, 227 barriers differed by 14% of their mean in r²SCAN, 8% in HSE06, 7% in DD-PBE0 and 18% in HISS (root mean squares). On average r²SCAN's were 7% lower, and HISS's 7% higher. The following tests are of the same methods in amorphous In–Ga–Zn oxides, and not in this film. At 34 sites r²SCAN's search was repeated with twice the effort and another seed. Of their 50 lowest barriers, 37 stayed within 0.05 eV. The rest moved by a median of 24%, and three several-fold, mostly as the defect began in another form. At the full cutoff and with opposite finite differences, 12 hops' r²SCAN prefactors moved by 0.08 of a decade (root mean square; 20%), but the harmonic approximation itself wasn't tested. Converged again in cells eight times as large, in r²SCAN at the lower cutoff, 61 barriers moved by 0.10 eV (root mean square; 12% of their mean), and most where the defect rearranges the film widely. Nine more had saddles whose filled level lay over r²SCAN's conduction edge or within 0.3 eV of it, and at least four of those ionised. Even with their electrons kept at the defect, the nine fell by 25% on average (17% in HSE06 at those structures), and two by over 75%.", "lab_check": "Nothing that this method gives for defects in this film has been checked against measurements. Against six measured amorphous oxides with Sn or Mg, HSE06's gaps were on average 31% too narrow, and HISS's and DD-PBE0's 12 and 15% off (root mean squares). What follows is of the same method in oxides of In, Ga and Zn alone. We found no measured barrier or rate that is known to be this defect's, so these values are unchecked. Models of films' anneals and transistors' drift that were built on like calculations have missed their tests against measurements.", "cell": {"atoms": "Sn31 Zn31 O93", "side_Å": 12.39, "film's_density_g/cm³": 6.2}, "site": "cell 2, site 108 (SnZn2), an O that was chosen at random, apart from its cell's others, but its defect then led to a lower form of the cell, in which it needn't be a typical one", "charges": [{"charge": "+1", "start": {"vacant_O_site_in_the_perfect_film": {"its_metals_(and_how_many_O_each_has)": "Zn at 1.93 Å (5 O), Zn at 1.96 Å (5 O), Sn at 1.96 Å (5 O)", "Bader_charge_e": -1.23, "electron's_potential_energy_over_the_mean_at_O_eV": 0.57}, "hydrogen_is": "H on metal", "hydrogen": [{"nearest_O_Å": 2.625, "its_metals": "Sn at 1.74 Å (4 O)", "Bader_charge_e": -0.35}]}, "search": "48 relaxations at neighbouring places, 42 NEBs and 52 saddles", "hops": [{"hop": "from H on metal to a hydroxyl", "saddles_on_the_way": 1, "H_moves_Å": [2.1], "film's_change": {"furthest_move": "O by 0.39 Å"}, "saddle": {"its_unstable_mode_moves_most": "H", "hydrogen": [{"nearest_O_Å": 1.531, "its_metals": "Sn at 1.81 Å (4 O)", "Bader_charge_e": -0.06}], "atoms_within_3.5_Å_of_the_moving_H_xyz": "H 0.00 0.00 0.00; O -1.12 0.91 -0.51; Sn 0.13 -1.81 -0.05; Zn 0.74 1.35 1.80; Zn 2.42 0.76 -1.02; O -1.29 1.22 2.11; O 1.91 1.96 0.40; Zn -0.40 1.73 -2.18; O -0.60 -2.03 1.91; O 0.93 -1.78 -2.03; O -1.77 -2.10 -0.80; Sn -2.69 -0.32 -1.55; Zn -1.75 -0.63 2.58; Sn -2.52 1.88 0.58; O -1.40 0.12 -2.96; O 1.41 1.20 -2.71; O 1.22 -0.04 3.23; O -3.41 -0.34 0.42", "imaginary_wavenumber_cm⁻¹": 959}, "end": {"hydrogen_is": "a hydroxyl", "hydrogen": [{"nearest_O_Å": 0.974, "next_O_Å": 2.31, "between_those_O_Å": 2.61, "nearest_O's_metals": "Zn at 2.03 Å (5 O), Sn at 2.07 Å (6 O), Sn at 2.42 Å (6 O)", "Bader_charge_e": 0.53}], "trapped_electrons": {"of_the_highest_filled_level": "Sn with 4 O has 26% (and gains 0.98 e)"}}, "end_over_the_start_eV": {"r²SCAN": -0.21, "HSE06": -0.27, "DD-PBE0": -0.26, "HISS": -0.17, "HSE06, relaxed": -0.27}, "barrier_eV": {"r²SCAN": 0.69, "HSE06": 0.71, "DD-PBE0": 0.73, "HISS": 0.84, "HSE06, relaxed": 0.71}, "barrier's_range_across_methods": {"eV": 0.14, "percent_of_their_mean": 19}, "zero-point_change_eV": -0.04, "rates": {"100 °C": {"prefactor_THz": 29.0, "log10_of_the_rate_per_second": {"r²SCAN": 4.1, "HSE06": 3.9, "DD-PBE0": 3.6, "HISS": 2.2, "HSE06, relaxed": 3.8}, "range_in_decades": 1.9, "H's_rate_over_D's": 2.4}, "250 °C": {"prefactor_THz": 17.0, "log10_of_the_rate_per_second": {"r²SCAN": 6.5, "HSE06": 6.4, "DD-PBE0": 6.2, "HISS": 5.2, "HSE06, relaxed": 6.3}, "range_in_decades": 1.4, "H's_rate_over_D's": 1.8}, "400 °C": {"prefactor_THz": 13.0, "log10_of_the_rate_per_second": {"r²SCAN": 7.9, "HSE06": 7.8, "DD-PBE0": 7.7, "HISS": 6.9, "HSE06, relaxed": 7.8}, "range_in_decades": 1.1, "H's_rate_over_D's": 1.6}}}, {"hop": "from H on metal to a hydroxyl", "saddles_on_the_way": 2, "H_moves_Å": [1.87], "film's_change": {"furthest_move": "Zn by 0.86 Å", "move_over_0.5_Å": "1 Zn", "bonds_broken": "1 Zn–O", "bonds_made": "1 Zn–O"}, "saddle": {"its_unstable_mode_moves_most": "H", "hydrogen": [{"nearest_O_Å": 1.526, "its_metals": "Sn at 2.01 Å (4 O)", "Bader_charge_e": 0.06}], "atoms_within_3.5_Å_of_the_moving_H_xyz": "H 0.00 0.00 0.00; O 1.33 -0.03 0.75; Sn -1.77 -0.52 -0.80; O 1.54 0.55 -1.98; Zn 1.07 1.33 2.20; Zn 0.33 2.02 -1.91; O -0.42 -2.27 1.63; O -0.96 1.18 2.40; Zn 1.52 -2.10 1.24; Sn 2.94 -0.21 -0.60; O -2.74 -0.69 1.05; Zn -1.47 2.61 0.85; O -1.20 -0.49 -2.85; Sn -1.50 -0.97 2.64; O -0.20 3.19 -0.47; O -1.60 -2.60 -1.07", "imaginary_wavenumber_cm⁻¹": 1179}, "end": {"hydrogen_is": "a hydroxyl", "hydrogen": [{"nearest_O_Å": 0.977, "next_O_Å": 2.26, "between_those_O_Å": 2.75, "nearest_O's_metals": "Zn at 2.03 Å (4 O), Sn at 2.18 Å (6 O), Zn at 2.27 Å (5 O)", "Bader_charge_e": 0.57}], "trapped_electrons": {"of_the_highest_filled_level": "Sn with 4 O has 26% (and gains 0.96 e)"}}, "end_over_the_start_eV": {"r²SCAN": -0.38, "HSE06": -0.32, "DD-PBE0": -0.29, "HISS": -0.1, "HSE06, relaxed": -0.32}, "barrier_eV": {"r²SCAN": 0.79, "HSE06": 0.95, "DD-PBE0": 0.98, "HISS": 1.21, "HSE06, relaxed": 0.96}, "barrier's_range_across_methods": {"eV": 0.42, "percent_of_their_mean": 43}, "zero-point_change_eV": -0.1, "rates": {"100 °C": {"prefactor_THz": 830.0, "log10_of_the_rate_per_second": {"r²SCAN": 4.3, "HSE06": 2.0, "DD-PBE0": 1.7, "HISS": -1.5, "HSE06, relaxed": 2.0}, "range_in_decades": 5.7, "H's_rate_over_D's": 3.5}, "250 °C": {"prefactor_THz": 270.0, "log10_of_the_rate_per_second": {"r²SCAN": 6.8, "HSE06": 5.2, "DD-PBE0": 5.0, "HISS": 2.7, "HSE06, relaxed": 5.2}, "range_in_decades": 4.1, "H's_rate_over_D's": 2.2}, "400 °C": {"prefactor_THz": 170.0, "log10_of_the_rate_per_second": {"r²SCAN": 8.3, "HSE06": 7.1, "DD-PBE0": 6.9, "HISS": 5.2, "HSE06, relaxed": 7.1}, "range_in_decades": 3.2, "H's_rate_over_D's": 1.8}}}, {"hop": "H moves among the metals", "saddles_on_the_way": 2, "H_moves_Å": [3.59], "film's_change": {"furthest_move": "O by 2.10 Å", "move_over_0.5_Å": "5 O", "bonds_broken": "1 Sn–O and 2 Zn–O", "bonds_made": "2 Sn–O and 1 Zn–O"}, "saddle": {"its_unstable_mode_moves_most": "H", "hydrogen": [{"nearest_O_Å": 2.376, "its_metals": "Sn at 2.03 Å (5 O), Sn at 2.07 Å (5 O)", "Bader_charge_e": -0.42}], "atoms_within_3.5_Å_of_the_moving_H_xyz": "H 0.00 0.00 0.00; Sn -0.80 -0.18 1.86; Sn -1.56 0.06 -1.36; O -2.33 -0.03 0.46; O 2.35 0.43 0.56; O -0.17 1.82 1.91; O -1.09 -2.03 -1.43; Zn 2.29 -1.51 0.76; O -0.80 -2.19 1.89; O -0.56 0.14 -3.10; Zn 1.94 1.89 1.77; Zn -0.71 3.19 0.52; O 2.13 1.06 -2.30; O 1.36 -3.04 -0.03", "imaginary_wavenumber_cm⁻¹": 378}, "end": {"hydrogen_is": "H on metal", "hydrogen": [{"nearest_O_Å": 2.332, "its_metals": "Zn at 1.73 Å (4 O), Sn at 1.73 Å (5 O)", "Bader_charge_e": -0.39}]}, "end_over_the_start_eV": {"r²SCAN": 0.42, "HSE06": 0.62, "DD-PBE0": 0.64, "HISS": 0.85, "HSE06, relaxed": 0.63}, "barrier_eV": {"r²SCAN": 1.28, "HSE06": 1.53, "DD-PBE0": 1.56, "HISS": 1.87, "HSE06, relaxed": 1.54}, "barrier's_range_across_methods": {"eV": 0.59, "percent_of_their_mean": 38}, "zero-point_change_eV": -0.11, "rates": {"100 °C": {"prefactor_THz": 170.0, "log10_of_the_rate_per_second": {"r²SCAN": -3.1, "HSE06": -6.4, "DD-PBE0": -6.8, "HISS": -11.1, "HSE06, relaxed": -6.5}, "range_in_decades": 8.0, "H's_rate_over_D's": 1.8}, "250 °C": {"prefactor_THz": 91.0, "log10_of_the_rate_per_second": {"r²SCAN": 1.6, "HSE06": -0.8, "DD-PBE0": -1.1, "HISS": -4.1, "HSE06, relaxed": -0.8}, "range_in_decades": 5.7, "H's_rate_over_D's": 1.5}, "400 °C": {"prefactor_THz": 68.0, "log10_of_the_rate_per_second": {"r²SCAN": 4.2, "HSE06": 2.4, "DD-PBE0": 2.2, "HISS": -0.2, "HSE06, relaxed": 2.3}, "range_in_decades": 4.4, "H's_rate_over_D's": 1.4}}}]}], "note_on_the_runs": "A run of rough relaxations has up to four, with the time of all and the steps of the longest.", "run_times": ["rough r²SCAN relaxations of a search, in our DFT code, 15 runs (155 atoms): 407 to 899 s each on 4 vCPUs (AMD EPYC, Intel Xeon).", "rough r²SCAN bands, with their saddles and descents, in our DFT code, 42 runs (155 atoms): 155 to 9,951 s each on 4 vCPUs (AMD EPYC, Intel Xeon).", "r²SCAN saddle search and single point, in our DFT code, 3 runs (155 atoms): 563 to 591 s each on 8 vCPUs (Intel Xeon).", "single points in HSE06, DD-PBE0, HISS, with the search for lower states, in our DFT code, 6 runs (155 atoms): 36 to 44 s each on one H100.", "HSE06 saddle search and single point, in our DFT code, 3 runs (155 atoms): 28 to 31 s each on one H100.", "r²SCAN relaxation and single point, in our DFT code, 3 runs (155 atoms): 483 to 665 s each on 8 vCPUs (Intel Xeon).", "HSE06 relaxation and single point, in our DFT code, 3 runs (155 atoms): 26 to 31 s each on one H100.", "the whole cell's rough r²SCAN force constants, by finite differences, in our DFT code, 4 runs (155 atoms): 159 to 175 s each on one H100."]}